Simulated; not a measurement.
{"series": "On the (110) face of a rutile difluoride, a metal atom takes 2 PMe₃", "what_changes": "the compound", "about": "These values are gathered from the members' own records, and the series may have further members that aren't given here. A pair of members is compared in the methods that have both. The methods disagree on it if two put it in opposite orders, each by more than any stated margin, and it's otherwise too close to tell if one is within that margin. Signs are counted likewise. A percentage is null where the mean size is within the margin. Agreement between methods doesn't show that they're right.", "quantities": [{"quantity": "the energy to take up the last ligand, in eV", "methods_and_checks": ["A model of a step in thermal atomic layer etching. Materials and reagents are varied systematically, so this pair needn't be a known or workable etch. Each value is the energy of its equation's right side less the left, so a large positive one is a very unfavourable step. What isn't in square brackets is a gas. Each gas is the one written molecule, though some would condense or form dimers, as those of Al and Ga do strongly. Plane-wave PAW DFT, with no zero-point terms. Learned potentials proposed the structures, r²SCAN+rVV10 converged them, and any other method is a single point on those. RPBE has no dispersion term, so can put a state that dispersion binds, as it does a large adsorbed molecule, far too high. This sort of step hasn't been checked against measurements on surfaces. With two or more ligands on the atom, one search alone can miss a far lower form. "], "members": [{"member": "MgF₂", "note": "One of its states wasn't found as a sound minimum, though it may have one."}, {"member": "NiF₂", "note": "[Ni with 1 PMe₃] + PMe₃ → [Ni with 2 PMe₃]. In r²SCAN+rVV10 another spin of the surface lies within 0.3 eV, which the other methods didn't calculate and may prefer. PMe₃ is trimethylphosphine. HSE06-D3(BJ) and rev-vdW-DF2 are less sure here.", "r²SCAN+rVV10": -0.07, "HSE06-D3(BJ)": 0.0, "ωB97M-V": -0.01}, {"member": "ZnF₂", "note": "[Zn with 1 PMe₃] + PMe₃ → [Zn with 2 PMe₃]. PMe₃ is trimethylphosphine. By a learned potential, the surface with 2 PMe₃ on its Zn atom is metastable by about 1.8 eV.", "r²SCAN+rVV10": -0.12, "rev-vdW-DF2": -0.22, "ωB97M-V": -0.15}]}, {"quantity": "the energy for the atom to leave with its ligands, in eV", "methods_and_checks": ["A model of a step in thermal atomic layer etching. Materials and reagents are varied systematically, so this pair needn't be a known or workable etch. Each value is the energy of its equation's right side less the left, so a large positive one is a very unfavourable step. What isn't in square brackets is a gas. Each gas is the one written molecule, though some would condense or form dimers, as those of Al and Ga do strongly. Plane-wave PAW DFT, with no zero-point terms. Learned potentials proposed the structures, r²SCAN+rVV10 converged them, and any other method is a single point on those. RPBE has no dispersion term, so can put a state that dispersion binds, as it does a large adsorbed molecule, far too high. This sort of step hasn't been checked against measurements on surfaces. With two or more ligands on the atom, one search alone can miss a far lower form. "], "members": [{"member": "MgF₂", "note": "One of its states wasn't found as a sound minimum, though it may have one."}, {"member": "NiF₂", "note": "[Ni with 2 PMe₃] → [vacancy] + NiF₂(PMe₃)₂. In r²SCAN+rVV10 another spin of the surface lies within 0.3 eV, which the other methods didn't calculate and may prefer. The Ni ion's spin changes, on which methods differ much. In r²SCAN+rVV10 the vacancy can heal by 0.9 eV. HSE06-D3(BJ) and rev-vdW-DF2 are less sure here.", "r²SCAN+rVV10": 4.65, "HSE06-D3(BJ)": 4.44, "ωB97M-V": 4.9}, {"member": "ZnF₂", "note": "[Zn with 2 PMe₃] → [vacancy] + ZnF₂(PMe₃)₂. By a learned potential, the surface with 2 PMe₃ on its Zn atom is metastable by about 1.8 eV. In r²SCAN+rVV10 the vacancy can heal by 0.7 eV.", "r²SCAN+rVV10": 4.02, "HSE06-D3(BJ)": 3.71, "rev-vdW-DF2": 3.34, "ωB97M-V": 4.01}]}, {"quantity": "the energy of the whole removal from this site, in eV", "methods_and_checks": ["A model of a step in thermal atomic layer etching. Materials and reagents are varied systematically, so this pair needn't be a known or workable etch. Each value is the energy of its equation's right side less the left, so a large positive one is a very unfavourable step. What isn't in square brackets is a gas. Each gas is the one written molecule, though some would condense or form dimers, as those of Al and Ga do strongly. Plane-wave PAW DFT, with no zero-point terms. Learned potentials proposed the structures, r²SCAN+rVV10 converged them, and any other method is a single point on those. RPBE has no dispersion term, so can put a state that dispersion binds, as it does a large adsorbed molecule, far too high. This sort of step hasn't been checked against measurements on surfaces. With two or more ligands on the atom, one search alone can miss a far lower form. "], "members": [{"member": "MgF₂", "note": "[surface] + 2 PMe₃ → [vacancy] + MgF₂(PMe₃)₂. In r²SCAN+rVV10 the vacancy can heal by 1.0 eV.", "r²SCAN+rVV10": 4.22, "HSE06-D3(BJ)": 3.97, "rev-vdW-DF2": 3.7, "RPBE": 3.03, "ωB97M-V": 4.16}, {"member": "NiF₂", "note": "[surface] + 2 PMe₃ → [vacancy] + NiF₂(PMe₃)₂. The Ni ion's spin changes, on which methods differ much. In r²SCAN+rVV10 the vacancy can heal by 0.9 eV. HSE06-D3(BJ) and rev-vdW-DF2 are less sure here.", "r²SCAN+rVV10": 2.31, "HSE06-D3(BJ)": 2.36, "rev-vdW-DF2": 0.74, "RPBE": 0.27, "ωB97M-V": 2.83}, {"member": "ZnF₂", "note": "[surface] + 2 PMe₃ → [vacancy] + ZnF₂(PMe₃)₂. In r²SCAN+rVV10 the vacancy can heal by 0.7 eV.", "r²SCAN+rVV10": 1.9, "HSE06-D3(BJ)": 1.63, "rev-vdW-DF2": 1.35, "ωB97M-V": 2.01}]}, {"quantity": "the energy of the whole removal from the bulk crystal, in eV", "methods_and_checks": ["A model of a step in thermal atomic layer etching. Materials and reagents are varied systematically, so this pair needn't be a known or workable etch. Each value is the energy of its equation's right side less the left, so a large positive one is a very unfavourable step. What isn't in square brackets is a gas. Each gas is the one written molecule, though some would condense or form dimers, as those of Al and Ga do strongly. Plane-wave PAW DFT, with no zero-point terms. Learned potentials proposed the structures, r²SCAN+rVV10 converged them, and any other method is a single point on those. RPBE has no dispersion term, so can put a state that dispersion binds, as it does a large adsorbed molecule, far too high. This sort of step hasn't been checked against measurements on surfaces. With two or more ligands on the atom, one search alone can miss a far lower form. "], "members": [{"member": "MgF₂", "note": "[Mg's share of the crystal] + 2 PMe₃ → MgF₂(PMe₃)₂.", "r²SCAN+rVV10": 2.38, "HSE06-D3(BJ)": 2.25, "rev-vdW-DF2": 2.09, "RPBE": 1.7, "ωB97M-V": 2.38}, {"member": "NiF₂", "note": "[Ni's share of the crystal] + 2 PMe₃ → NiF₂(PMe₃)₂. The Ni ion's spin changes, on which methods differ much.", "r²SCAN+rVV10": 0.35, "HSE06-D3(BJ)": 0.55, "rev-vdW-DF2": -0.78, "RPBE": -0.82, "ωB97M-V": 0.84}, {"member": "ZnF₂", "note": "[Zn's share of the crystal] + 2 PMe₃ → ZnF₂(PMe₃)₂.", "HSE06-D3(BJ)": 0.62, "rev-vdW-DF2": 0.42, "RPBE": 0.07, "ωB97M-V": 0.89}]}]}